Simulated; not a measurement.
{"property": "how strain changes a point defect's energies", "host": "wurtzite AlN", "formula": "AlN", "defect": "C on a site of N paired with S on a site of N", "symbol": "C_N–S_N", "method": "Plane-wave PAW DFT, in a supercell of 300 sites with one k-point at Γ, Gaussian smearing of 0.01 eV and no symmetry, at 0 K and without vibrations, dispersion or spin–orbit coupling. Each charge starts from its own lowest site, structure and spin, which a search of many sites, rebonded shapes and random moves had found in r²SCAN and HSE06, without strain and with an older build. HSE06 relaxed the atoms to 0.005 eV/Å without strain, and to 0.01 at each strain of the series. DD-r²SCAN and r²SCAN each moved the atoms again, without strain. Each method has its own lattice and elastic constants, and its cutoff's middle is 510 eV in HSE06, 570 eV in DD-r²SCAN and 570 eV in r²SCAN. DD-r²SCAN is a dielectric-dependent global hybrid on r²SCAN, whose 23.6% of exact exchange is the inverse of r²SCAN's optical permittivity. G₀W₀ gives only the slope of the host's gap, on r²SCAN's orbitals and lattice and among 6×6×2 k-points, and warned that its gap or screening isn't converged. Each relaxed cell was searched for lower electronic states, with an open shell's net spin held. A strained one starts from the unstrained structure and magnetic order, so another form may come lower under strain. Dipoles come from the stress less the perfect supercell's, averaged over the defect's own symmetry. Charged formation energies have Kumagai and Oba's correction, with r²SCAN's static permittivity and its slope in the strain. Their dipoles take the band edge's own slope, in place of the program's estimated offset.", "known_error": "Against measurements, and as a share of their mean size, HSE06 missed the volumes of 12 dopants in Si, Ge, GaAs and diamond by 20% on average, the pressure shifts of 16 levels in Si, Ge, GaAs and InP by 19%, and the traceless dipoles of 6 defects in Si and diamond by 26%, with every clear sign right. Most of those levels' shifts are largely the band's own. No other host was checked, and so no oxide or nitride.", "definitions": "Strain and stress are positive in tension. The conventional cell's a lies along x and its b in the plane of x and y, and tensors are listed as xx, yy, zz, yz, xz and xy. The elastic dipole is minus the formation energy's slope in the strain, with the atoms' chemical potentials fixed. The relaxation volume is that energy's slope in the pressure, where 1 Å³ is 6.24 meV/GPa. It's the crystal's change of volume at a fixed number of sites. An atom's listed neighbours are only its nearest, and may leave out bonds that are over about a tenth longer. A charged defect's values depend on where its electrons go, and have the Fermi level tied to the valence band's top unless they name the conduction band. Where a strain splits either edge, dipoles and slopes take its mean, while the series takes the highest valence state and the lowest conduction one. Under biaxial strain the crystal is a film on the named plane with a free face, and under uniaxial stress a bar along the named direction with free sides, both by linear elasticity. Slopes are for the printed orientation under each equivalent plane or direction. The series takes at each sign the one that lowers the energy most, as if the defect could turn. Each charge is oriented and turned by itself, so the difference of two charges' printed slopes needn't be a level's. The values hold only for the printed form and its copies under the host's symmetry. Any form on an unlike site or along an unlike bond (basal instead of along c, or the reverse) wasn't strained, though it can lie close in energy and have slopes of the other sign.", "notes": ["At the charge +2: In the search this pair lay above its separated parts at every Fermi level, so it isn't bound, and would last only while they can't move."], "host_crystal": {"space_group": "P6_3mc", "a_b_c_Å": {"HSE06": [3.105, 3.105, 4.968], "DD-r²SCAN": [3.094, 3.094, 4.951], "r²SCAN": [3.107, 3.107, 4.979]}, "volume_per_atom_Å3": {"HSE06": 10.37, "DD-r²SCAN": 10.26, "r²SCAN": 10.41}, "bulk_modulus_GPa": {"HSE06": 212, "DD-r²SCAN": 220, "r²SCAN": 210}, "elastic_constants_in_HSE06_GPa": {"C11": 406, "C12": 140, "C13": 110, "C33": 381, "C44": 123, "C66": 133}, "band_gap_eV": {"HSE06": 5.62, "DD-r²SCAN": 6.79, "r²SCAN": 4.91}, "gap_under_pressure_meV_per_GPa": {"HSE06": 43.7, "DD-r²SCAN": 43.8, "r²SCAN": 42.1, "G₀W₀": 47.5}, "dipole_to_add_per_unit_charge_for_the_conduction_band_in_HSE06_eV": [12.2, 12.2, 4.4, 0.0, 0.0, 0.0]}, "states": [{"charge": 2, "net_spin_μB": 0, "structure_in_HSE06": {"point_group_within_0.1_Å": "m", "in_words": "One C has 3 Al at 1.92 to 1.99 Å and 1 S at 2.06 Å, and lies 0.49 Å from a site of N, which in the perfect crystal has 4 neighbours at a mean 1.89 Å. One S has 1 C at 2.06 Å, 1 Al at 2.22 Å and 3 Al at 2.38 Å, and lies 0.52 Å from a site of N, which in the perfect crystal has 4 neighbours at a mean 1.89 Å. One Al lies between the sites, with 2 N at 1.83 Å, 1 C at 1.92 Å, 1 N at 2.09 Å, 1 S at 2.38 Å and 2 Al at 2.57 Å. A site of Al, which in the perfect crystal has 4 neighbours at a mean 1.89 Å, is empty, with 1 S at 1.50 Å, 1 C at 1.59 Å and 2 N at 2.06 Å from its middle. The host's other largest moves are Al by 0.43 Å.", "nearest_atoms_Å": ["C 1.01 -0.58 -0.27", "Al -0.54 0.31 -0.97", "S -0.10 0.06 1.35", "N -2.05 -0.72 -0.84", "N -0.40 2.14 -0.84", "Al 1.15 -2.55 -0.01", "Al 2.79 0.28 -0.01", "N -0.43 0.25 -3.06", "Al 1.54 -0.89 2.51", "Al -0.31 2.20 2.37", "Al -2.06 -0.83 2.37", "Al -2.09 -0.76 -2.73", "Al -0.39 2.19 -2.73"]}, "Bader_charges_and_volumes_in_HSE06": "C -2.03 e and 17.2 Å³; S -1.29 e and 21.5 Å³; Al +2.46 e and 3.6 Å³; the perfect host's Al +2.48 e and 3.7 Å³; the perfect host's N -2.48 e and 17.0 Å³", "elastic_dipole_eV": {"HSE06": [15.4, 17.0, 21.3, -6.5, 11.3, 1.4], "DD-r²SCAN": [16.1, 17.9, 21.8, -6.7, 11.7, 1.5], "r²SCAN": [16.2, 17.8, 21.5, -6.2, 10.7, 1.4]}, "relaxation_volume_Å3": {"HSE06": 13.7, "DD-r²SCAN": 13.7, "r²SCAN": 14.3}, "relaxation_volume_with_the_Fermi_level_at_the_conduction_band_Å3": {"HSE06": 27.7, "DD-r²SCAN": 27.7, "r²SCAN": 27.8}, "slopes_of_the_formation_energy": {"meV_per_%_of_biaxial_strain": {"(0 0 1)": {"HSE06": -201, "DD-r²SCAN": -217, "r²SCAN": -221}}, "meV_per_%_of_strain_under_uniaxial_stress": {"[1 0 0], [0 1 0]": {"HSE06": -61, "DD-r²SCAN": -66, "r²SCAN": -68}, "[1 1 0]": {"HSE06": -93, "DD-r²SCAN": -100, "r²SCAN": -100}}}}, {"charge": 1, "net_spin_μB": 1, "structure_in_HSE06": {"point_group_within_0.04_Å": "m", "in_words": "One C has 4 Al at 1.93 to 2.03 Å, and lies on a site of N, which in the perfect crystal has 4 neighbours at a mean 1.89 Å. One S has 4 Al at 2.21 to 2.30 Å, and lies on a site of N, which in the perfect crystal has 4 neighbours at a mean 1.89 Å. The host's other largest moves are Al by 0.54 Å and Al by 0.32 Å. The largest moments, in μB, are 0.52 on C.", "nearest_atoms_Å": ["S 0.79 0.46 1.16", "C -0.79 -0.46 -1.16", "Al 0.88 0.51 -1.14", "Al -0.74 -2.30 -0.57", "Al -2.36 0.51 -0.57", "Al -0.72 -0.42 -3.19", "Al -0.99 -0.57 1.97", "Al 2.60 -0.56 1.97", "Al 0.81 2.53 1.97"]}, "Bader_charges_and_volumes_in_HSE06": "C -2.46 e and 18.6 Å³; S -1.67 e and 22.9 Å³", "elastic_dipole_eV": {"HSE06": [19.2, 19.8, 22.1, -2.0, -3.5, -0.5], "DD-r²SCAN": [20.0, 20.6, 22.9, -2.1, -3.6, -0.5], "r²SCAN": [19.3, 19.9, 22.4, -1.9, -3.4, -0.5]}, "relaxation_volume_Å3": {"HSE06": 15.5, "DD-r²SCAN": 15.5, "r²SCAN": 15.8}, "relaxation_volume_with_the_Fermi_level_at_the_conduction_band_Å3": {"HSE06": 22.5, "DD-r²SCAN": 22.5, "r²SCAN": 22.5}, "slopes_of_the_formation_energy": {"meV_per_%_of_biaxial_strain": {"(0 0 1)": {"HSE06": -262, "DD-r²SCAN": -277, "r²SCAN": -269}}, "meV_per_%_of_strain_under_uniaxial_stress": {"[1 0 0], [1 1 0]": {"HSE06": -89, "DD-r²SCAN": -95, "r²SCAN": -92}, "[0 1 0]": {"HSE06": -100, "DD-r²SCAN": -106, "r²SCAN": -103}}}}, {"charge": 0, "net_spin_μB": 0, "structure_in_HSE06": {"point_group_within_0.1_Å": "m", "in_words": "One C has 4 Al at 1.88 to 1.89 Å, and lies on a site of N, which in the perfect crystal has 4 neighbours at a mean 1.89 Å. One S has 4 Al at 2.21 to 2.24 Å, and lies on a site of N, which in the perfect crystal has 4 neighbours at a mean 1.89 Å. The host's other largest moves are Al by 0.43 Å and Al by 0.32 Å.", "nearest_atoms_Å": ["S 0.79 0.45 -1.33", "C -0.79 -0.45 1.33", "Al -1.02 -0.59 -0.53", "Al -0.77 -2.27 1.87", "Al -2.35 0.47 1.87", "Al 0.79 0.46 1.84", "Al 2.57 -0.58 -0.55", "Al 0.79 2.52 -0.55", "Al 0.79 0.45 -3.56"]}, "Bader_charges_and_volumes_in_HSE06": "C -3.05 e and 19.9 Å³; S -1.72 e and 22.8 Å³", "elastic_dipole_eV": {"HSE06": [22.3, 22.3, 19.0, 0.0, 0.0, 0.0], "DD-r²SCAN": [23.2, 23.2, 19.7, 0.0, 0.0, 0.0], "r²SCAN": [22.2, 22.2, 19.0, 0.0, -0.1, 0.0]}, "relaxation_volume_Å3": {"HSE06": 15.9, "DD-r²SCAN": 15.9, "r²SCAN": 16.1}, "slopes_of_the_formation_energy": {"meV_per_%_of_biaxial_strain": {"(0 0 1)": {"HSE06": -336, "DD-r²SCAN": -353, "r²SCAN": -340}}, "meV_per_%_of_strain_under_uniaxial_stress": {"[1 0 0], [1 1 0], [0 1 0]": {"HSE06": -119, "DD-r²SCAN": -126, "r²SCAN": -121}}}}], "levels": [{"transition": "(+2/+1)", "notes": ["In r²SCAN it lies outside the gap."], "above_the_valence_band_eV": {"HSE06": 0.43, "DD-r²SCAN": 0.73, "r²SCAN": -0.27}, "growth_of_its_distance_from_the_valence_band_meV_per_GPa": {"HSE06": 11, "DD-r²SCAN": 11, "r²SCAN": 9}, "growth_of_its_distance_from_the_conduction_band_meV_per_GPa": {"HSE06": 33, "DD-r²SCAN": 33, "r²SCAN": 33}}, {"transition": "(+1/0)", "notes": ["These charges' lowest forms are different centres, on unlike sites, along unlike axes or with their parts exchanged. So this level and its shifts hold only if the defect can move from one to the other."], "above_the_valence_band_eV": {"HSE06": 1.34, "DD-r²SCAN": 1.92, "r²SCAN": 0.87}, "growth_of_its_distance_from_the_valence_band_meV_per_GPa": {"HSE06": 3, "DD-r²SCAN": 3, "r²SCAN": 2}, "growth_of_its_distance_from_the_conduction_band_meV_per_GPa": {"HSE06": 41, "DD-r²SCAN": 41, "r²SCAN": 40}}], "agreement_of_the_methods": "Each of the defect's volumes and slopes has 3 methods. Of the 16 that aren't close to zero, they agree on every sign, and their range is a median 5% of the largest size. They agree on the order of the charges' volumes.", "series_in_HSE06": {"hydrostatic_pressure": {"volume_change_%": [-1.5, 0.0, 1.5], "pressure_GPa": [3.27, 0.0, -3.08], "band_gap_eV": [5.761, 5.623, 5.485], "charge_+2": {"change_in_formation_energy_meV": [272, 0, -278], "the_same_at_the_conduction_band_meV": [549, 0, -553], "mean_distance_from_C_to_its_3_nearest_Al_Å": [1.966, 1.97, 1.971], "mean_distance_from_S_to_its_1_nearest_C_Å": [2.046, 2.061, 2.067]}, "charge_+1": {"change_in_formation_energy_meV": [310, 0, -303], "the_same_at_the_conduction_band_meV": [449, 0, -441], "mean_distance_from_C_to_its_4_nearest_Al_Å": [1.949, 1.959, 1.969], "mean_distance_from_S_to_its_4_nearest_Al_Å": [2.231, 2.241, 2.25]}, "charge_0": {"change_in_formation_energy_meV": [319, 0, -313], "mean_distance_from_C_to_its_4_nearest_Al_Å": [1.879, 1.888, 1.896], "mean_distance_from_S_to_its_4_nearest_Al_Å": [2.21, 2.22, 2.23]}, "(+2/+1)_above_the_valence_band_eV": [0.467, 0.429, 0.404], "(+1/0)_between_different_centres_above_the_valence_band_eV": [1.353, 1.345, 1.335]}, "biaxial_strain_on_(0 0 1)": {"strain_%": [-2.0, -1.0, 0.0, 1.0, 2.0], "stress_GPa": [-10.51, -5.05, 0.0, 4.65, 8.92], "volume_change_per_unit_strain": 1.42, "band_gap_eV": [6.014, 5.84, 5.623, 5.405, 5.189], "rise_of_the_valence_top_beyond_its_mean_slope_meV": [28, -2, 0, -4, -15], "charge_+2": {"change_in_formation_energy_meV": [449, 194, 0, -209, -448], "the_same_at_the_conduction_band_meV": [1232, 629, 0, -644, -1315], "mean_distance_from_C_to_its_3_nearest_Al_Å": [1.941, 1.955, 1.97, 1.984, 1.985], "mean_distance_from_S_to_its_1_nearest_C_Å": [2.005, 2.033, 2.061, 2.091, 2.093]}, "charge_+1": {"change_in_formation_energy_meV": [552, 260, 0, -264, -531], "the_same_at_the_conduction_band_meV": [943, 477, 0, -482, -965], "mean_distance_from_C_to_its_4_nearest_Al_Å": [1.937, 1.948, 1.959, 1.97, 1.981], "mean_distance_from_S_to_its_4_nearest_Al_Å": [2.218, 2.229, 2.241, 2.252, 2.264]}, "charge_0": {"change_in_formation_energy_meV": [676, 337, 0, -334, -665], "mean_distance_from_C_to_its_4_nearest_Al_Å": [1.867, 1.877, 1.888, 1.899, 1.91], "mean_distance_from_S_to_its_4_nearest_Al_Å": [2.197, 2.208, 2.22, 2.232, 2.245]}, "(+2/+1)_above_the_valence_band_eV": [0.531, 0.494, 0.429, 0.374, 0.346], "(+1/0)_between_different_centres_above_the_valence_band_eV": [1.469, 1.421, 1.345, 1.275, 1.211]}, "uniaxial_stress_along_[1 0 0]_unless_another_is_named": {"strain_%": [-1.0, 0.0, 1.0], "stress_GPa": [-3.53, 0.0, 3.35], "volume_change_per_unit_strain": 0.51, "band_gap_eV": [5.698, 5.623, 5.544], "charge_+2": {"direction": ["[1 0 0]", null, "[1 1 0]"], "change_in_formation_energy_meV": [58, 0, -95], "the_same_at_the_conduction_band_meV": [208, 0, -253], "mean_distance_from_C_to_its_3_nearest_Al_Å": [1.965, 1.97, 1.975], "mean_distance_from_S_to_its_1_nearest_C_Å": [2.049, 2.061, 2.067]}, "charge_+1": {"direction": ["[1 0 0]", null, "[0 1 0]"], "change_in_formation_energy_meV": [87, 0, -101], "the_same_at_the_conduction_band_meV": [162, 0, -180], "mean_distance_from_C_to_its_4_nearest_Al_Å": [1.956, 1.959, 1.963], "mean_distance_from_S_to_its_4_nearest_Al_Å": [2.236, 2.241, 2.245]}, "charge_0": {"change_in_formation_energy_meV": [118, 0, -120], "mean_distance_from_C_to_its_4_nearest_Al_Å": [1.884, 1.888, 1.892], "mean_distance_from_S_to_its_4_nearest_Al_Å": [2.216, 2.22, 2.224]}, "(+2/+1)_above_the_valence_band_eV": [0.458, 0.429, 0.423], "(+1/0)_between_different_centres_above_the_valence_band_eV": [1.376, 1.345, 1.326]}}, "run_times": ["HSE06 relaxation and search for lower states of the perfect supercell, in the DFT code (300 atoms): 30 s on one H100.", "HSE06 relaxation and search for lower states, in the DFT code, 3 runs (300 atoms): 32 to 40 s each on one H100.", "HSE06 relaxations and searches for lower states under strain of the perfect supercell, in the DFT code, 5 runs (300 atoms): 50 to 97 s each on one H200.", "HSE06 relaxations and searches for lower states under strain, in the DFT code, 3 runs (300 atoms): 201 to 212 s each on one H100.", "DD-r²SCAN relaxation and search for lower states of the perfect supercell, in the DFT code (300 atoms): 43 s on one H200.", "DD-r²SCAN relaxation and search for lower states, in the DFT code, 3 runs (300 atoms): 44 to 49 s each on one H100.", "r²SCAN relaxation and search for lower states of the perfect supercell, in the DFT code (300 atoms): 66 s on 16 vCPUs (AMD EPYC).", "r²SCAN relaxation and search for lower states, in the DFT code, 3 runs (300 atoms): 120 to 211 s each on 16 vCPUs (AMD EPYC 9755, Intel Xeon 6975P-C)."]}